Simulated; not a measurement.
{"title": "F dissolved in Ti₃SiC₂, between its sites and at its vacancies", "series": ["F in conducting carbides, at vacancies", "F in conducting carbides, between the sites", "Light impurities in Ti₃SiC₂, at C vacancies", "Light impurities in Ti₃SiC₂, at Si vacancies", "Light impurities in Ti₃SiC₂, at Ti vacancies", "Light impurities in Ti₃SiC₂, between the sites"], "method": "Plane-wave PAW DFT in VASP 6.6.1, in a neutral periodic cell of the ideal crystal, of fixed size, with no spin–orbit coupling. The supercells have no spin, though PBEsol tested the guest's main structures for a moment. The learned potentials PET-OMat-S 1.0 and PET-MAD-S 1.6 proposed structures and shaped the optimiser's steps, and give none of the values. r²SCAN relaxed them with quicker settings: a coarse 2×2×2 k-mesh, a smearing of 0.2 eV, a cutoff of 400 eV, and softer PAW datasets, some with fewer semicore shells. Those also gave the guest's force constants, by central differences with the host held still. Its final energies are single points at 500 eV, with the recommended or harder datasets, on a 5×5×4 mesh in the coarse mesh's density (Harris's energy), extrapolated from a smearing of 0.1 eV to none. For those each structure was given any symmetry that it had within 0.1 Å, and stretched to those datasets' lattice, which was relaxed at 800 eV. r²SCAN+rVV10, PBEsol and RPBE gave single points at those structures on the coarse mesh, stretched to each one's own lattice (for r²SCAN+rVV10 only to first order, by the pressure), and take r²SCAN's correction for the mesh and its force constants. Each relaxed its own gases and elements.", "search": "Each potential relaxed the guest from starts all over the crystal and within 2.8 Å of each vacancy, and shook the lowest forms. Forms with a neighbour of another element in the vacancy, and the guest at that neighbour's site, were also sought. r²SCAN screened the unlike low ones by single points, and relaxed the likeliest. A lower form can be missed, and the guest meets no other defect or guest. Twenty random cases were searched again, harder and from another seed but with the same potentials. They gave no lower interstitial, and one trap that was 0.04 eV lower. ", "definitions": "A solution energy is that of putting one guest atom in the crystal, in the lowest form found, and is positive where that costs energy. It's static unless it has the zero-point energies, of the guest and the gas alone. At a vacancy the guest may take the empty site or lie beside it, and the removed atom joins its own pure element (diamond; diamond-cubic Si; hexagonal close-packed Ti), so those energies are lower in a crystal that is poor in that element, and the sites are not for one equilibrium. A binding energy is that gained when an interstitial guest meets a vacancy that is already there. A solubility is the guests per host atom in equilibrium with 1 bar of each named gas, for an ideal gas and guests that don't meet. Above about −2 it only says how far the guest's activity must fall for the solution to be dilute, and any compound that the guest forms with the host would cap it. Values at a temperature count the guest's own harmonic vibrations and its equivalent places, but not the host's vibrations, expansion, melting or changes of phase, which can be worth a decade or two. A relaxation volume is the defect's swelling of the crystal at a fixed shape: the rise in the cell's pressure times its volume, over the bulk modulus for an even scaling of the perfect crystal. A free crystal's can differ much where the crystal is anisotropic or its atoms shift under pressure, and a small one even in sign. The strain energy is roughly what the even swelling would release, and hasn't been taken off.", "known_errors": "We found no sound measurement for this sort of guest and host, so these values are unchecked. In tests, a still finer mesh moved solution and binding energies by up to 0.07 eV (6%) in eight cases, harder datasets at 600 eV by up to 0.04 eV (1%) in six, and a self-consistent density moved five solution energies by up to 0.03 eV (1%). Seventeen metals' vacancies were within 3% of a second program's. The fine mesh's own correction can be 0.6 eV (20 to 60%), so the other methods, which borrow it, aren't wholly independent. The cell's size wasn't tested. Relaxation volumes come from the coarse mesh, and were up to 12% off for five interstitials, and probably about 20% for copper's vacancy, though one doubtful test gave 50%.", "host": {"name": "Ti₃SiC₂", "structure": "layered MAX phase", "space_group": "P6_3/mmc (194)", "r²SCAN lattice constants, Å": [3.07, 3.07, 17.682], "r²SCAN bulk modulus, under a uniform stretch with no relaxation, GPa": 207, "supercell": "192 sites, about 12 Å or more from their images", "formation energy, eV per atom": {"r²SCAN": -0.96, "r²SCAN+rVV10": -0.98, "PBEsol": -0.92, "RPBE": -0.85}, "r²SCAN mean Bader charges, e": {"Ti": 1.59, "Si": -1.03, "C": -1.88}}, "forms": {"as an interstitial": {"solution energy, eV": {"from F₂ gas": {"static": {"r²SCAN": -2.36, "r²SCAN+rVV10": -2.39, "PBEsol": -1.95, "RPBE": -1.75}, "with zero-point energies": {"r²SCAN": -2.35, "r²SCAN+rVV10": -2.38, "PBEsol": -1.93, "RPBE": -1.74}}, "from HF, leaving H₂": {"static": {"r²SCAN": 0.46, "r²SCAN+rVV10": 0.43, "PBEsol": 0.85, "RPBE": 0.94}, "with zero-point energies": {"r²SCAN": 0.4, "r²SCAN+rVV10": 0.36, "PBEsol": 0.79, "RPBE": 0.88}}}, "agreement": "r²SCAN, r²SCAN+rVV10, PBEsol and RPBE put the static solution energy from F₂ gas from -2.39 to -1.75 eV, a spread of 27% of r²SCAN's value.", "log₁₀ of the solubility in this form": {"under F₂": {"100 °C": {"r²SCAN": 26.9, "r²SCAN+rVV10": 27.4, "PBEsol": 21.4, "RPBE": 18.7}, "400 °C": {"r²SCAN": 12.9, "r²SCAN+rVV10": 13.1, "PBEsol": 9.8, "RPBE": 8.3}, "800 °C": {"r²SCAN": 6.4, "r²SCAN+rVV10": 6.6, "PBEsol": 4.5, "RPBE": 3.5}}, "under HF and H₂": {"100 °C": {"r²SCAN": -10.5, "r²SCAN+rVV10": -10.0, "PBEsol": -15.7, "RPBE": -17.0}, "400 °C": {"r²SCAN": -8.0, "r²SCAN+rVV10": -7.7, "PBEsol": -10.9, "RPBE": -11.7}, "800 °C": {"r²SCAN": -6.8, "r²SCAN+rVV10": -6.6, "PBEsol": -8.6, "RPBE": -9.1}}}, "r²SCAN's lowest form": {"form": "The guest lies 1.77 Å from the nearest site, which is one of Si.", "guest's nearest atoms' distances, Å": {"Ti": [2.02, 2.02], "Si": [2.47, 2.47, 2.47]}, "guest's Bader charge, e": -0.86, "guest's Bader volume, Å³": 10.5, "quanta of the guest's vibrations, meV": [21, 21, 52], "relaxation volume, Å³": 8.4, "strain energy of the fixed cell, eV": 0.02, "atoms around the guest (x y z from it, Å)": "Ti 0.00 0.00 2.02; Ti 0.00 0.00 -2.02; Si 0.00 -2.47 0.00; Si -2.14 1.24 0.00; Si 2.14 1.24 0.00; Si -3.07 -1.77 0.00; Si 3.07 -1.77 0.00; Si 0.00 3.54 0.00"}}, "at the C vacancy": {"lone vacancy's formation energy, eV": {"r²SCAN": 2.69, "r²SCAN+rVV10": 2.74, "PBEsol": 2.41, "RPBE": 2.25}, "solution energy, with the making of the vacancy, eV": {"from F₂ gas": {"static": {"r²SCAN": -1.58, "r²SCAN+rVV10": -1.65, "PBEsol": -1.56, "RPBE": -1.17}, "with zero-point energies": {"r²SCAN": -1.55, "r²SCAN+rVV10": -1.62, "PBEsol": -1.53, "RPBE": -1.14}}, "from HF, leaving H₂": {"static": {"r²SCAN": 1.25, "r²SCAN+rVV10": 1.17, "PBEsol": 1.24, "RPBE": 1.53}, "with zero-point energies": {"r²SCAN": 1.19, "r²SCAN+rVV10": 1.11, "PBEsol": 1.18, "RPBE": 1.48}}}, "binding energy, eV": {"static": {"r²SCAN": 1.91, "r²SCAN+rVV10": 2.0, "PBEsol": 2.02, "RPBE": 1.66}, "with zero-point energies": {"r²SCAN": 1.9, "r²SCAN+rVV10": 1.99, "PBEsol": 2.01, "RPBE": 1.65}}, "agreement": "r²SCAN, r²SCAN+rVV10, PBEsol and RPBE put the static binding energy from 1.66 to 2.02 eV, a spread of 19% of r²SCAN's value.", "log₁₀ of the vacancies per host atom that would trap half of the guests": {"100 °C": {"r²SCAN": -26.2, "r²SCAN+rVV10": -27.4, "PBEsol": -27.7, "RPBE": -22.8}, "400 °C": {"r²SCAN": -14.7, "r²SCAN+rVV10": -15.4, "PBEsol": -15.5, "RPBE": -12.8}, "800 °C": {"r²SCAN": -9.4, "r²SCAN+rVV10": -9.8, "PBEsol": -9.9, "RPBE": -8.2}}, "in r²SCAN": {"form": "The guest is on a site of C, 0.01 Å from its centre.", "guest's nearest atoms' distances, Å": {"Ti": [2.21, 2.21, 2.21, 2.3, 2.3, 2.3]}, "guest's Bader charge, e": -0.88, "guest's Bader volume, Å³": 9.7, "quanta of the guest's vibrations, meV": [37, 38, 38], "relaxation volume, Å³": 0.6, "strain energy of the fixed cell, eV": 0.0, "atoms around the guest (x y z from it, Å)": "Ti 1.61 -0.93 -1.20; Ti 0.00 1.86 -1.20; Ti -1.61 -0.93 -1.20; Ti 1.62 0.94 1.33; Ti -1.62 0.94 1.33; Ti 0.00 -1.88 1.33; C 1.52 -2.65 -0.01; C -1.53 2.64 -0.01; C -3.05 0.01 -0.01; C -1.52 -2.65 -0.01; C 3.05 0.01 -0.01; C 1.53 2.64 -0.01; C 1.53 -0.88 2.54; C 0.00 1.76 2.54; C -1.53 -0.88 2.54"}}, "at the Si vacancy": {"lone vacancy's formation energy, eV": {"r²SCAN": 2.0, "r²SCAN+rVV10": 2.18, "PBEsol": 2.43, "RPBE": 1.91}, "solution energy, with the making of the vacancy, eV": {"from F₂ gas": {"static": {"r²SCAN": -2.55, "r²SCAN+rVV10": -2.5, "PBEsol": -1.74, "RPBE": -1.86}, "with zero-point energies": {"r²SCAN": -2.52, "r²SCAN+rVV10": -2.47, "PBEsol": -1.71, "RPBE": -1.83}}, "from HF, leaving H₂": {"static": {"r²SCAN": 0.27, "r²SCAN+rVV10": 0.32, "PBEsol": 1.06, "RPBE": 0.83}, "with zero-point energies": {"r²SCAN": 0.22, "r²SCAN+rVV10": 0.27, "PBEsol": 1.01, "RPBE": 0.79}}}, "binding energy, eV": {"static": {"r²SCAN": 2.19, "r²SCAN+rVV10": 2.28, "PBEsol": 2.22, "RPBE": 2.02}, "with zero-point energies": {"r²SCAN": 2.18, "r²SCAN+rVV10": 2.27, "PBEsol": 2.21, "RPBE": 2.01}}, "agreement": "r²SCAN, r²SCAN+rVV10, PBEsol and RPBE put the static binding energy from 2.02 to 2.28 eV, a spread of 12% of r²SCAN's value.", "log₁₀ of the vacancies per host atom that would trap half of the guests": {"100 °C": {"r²SCAN": -30.2, "r²SCAN+rVV10": -31.4, "PBEsol": -30.6, "RPBE": -27.9}, "400 °C": {"r²SCAN": -17.0, "r²SCAN+rVV10": -17.7, "PBEsol": -17.2, "RPBE": -15.7}, "800 °C": {"r²SCAN": -10.9, "r²SCAN+rVV10": -11.3, "PBEsol": -11.0, "RPBE": -10.1}}, "in r²SCAN": {"form": "The guest lies 0.91 Å from the nearest site, which is one of Si. Site with no atom of its own within 0.7 Å: Si (0.9 Å from the guest).", "guest's nearest atoms' distances, Å": {"Ti": [2.09, 2.09, 2.09]}, "guest's Bader charge, e": -0.83, "guest's Bader volume, Å³": 11.1, "quanta of the guest's vibrations, meV": [40, 40, 43], "relaxation volume, Å³": 2.2, "strain energy of the fixed cell, eV": 0.0, "atoms around the guest (x y z from it, Å)": "Ti 0.00 -1.76 1.13; Ti -1.53 0.88 1.13; Ti 1.53 0.88 1.13; C -1.54 -0.89 2.23; C 1.54 -0.89 2.23; C 0.00 1.78 2.23; Si 1.43 -2.70 -0.91; Si -1.62 2.59 -0.91; Si -3.05 0.11 -0.91; Si -1.43 -2.70 -0.91; Si 3.05 0.11 -0.91; Si 1.62 2.59 -0.91; Ti 0.00 -1.83 -2.96; Ti -1.58 0.91 -2.96; Ti 1.58 0.91 -2.96"}}, "at the Ti vacancy": {"site": "Ti has 2 kinds of site, and its lowest vacancy found is on the Wyckoff site 4f with or without the guest.", "lone vacancy's formation energy, eV": {"r²SCAN": 4.92, "r²SCAN+rVV10": 5.08, "PBEsol": 5.09, "RPBE": 4.64}, "solution energy, with the making of the vacancy, eV": {"from F₂ gas": {"static": {"r²SCAN": 0.3, "r²SCAN+rVV10": 0.34, "PBEsol": 0.81, "RPBE": 0.78}, "with zero-point energies": {"r²SCAN": 0.33, "r²SCAN+rVV10": 0.37, "PBEsol": 0.84, "RPBE": 0.81}}, "from HF, leaving H₂": {"static": {"r²SCAN": 3.13, "r²SCAN+rVV10": 3.16, "PBEsol": 3.61, "RPBE": 3.47}, "with zero-point energies": {"r²SCAN": 3.07, "r²SCAN+rVV10": 3.1, "PBEsol": 3.56, "RPBE": 3.43}}}, "binding energy, eV": {"static": {"r²SCAN": 2.26, "r²SCAN+rVV10": 2.35, "PBEsol": 2.32, "RPBE": 2.11}, "with zero-point energies": {"r²SCAN": 2.24, "r²SCAN+rVV10": 2.33, "PBEsol": 2.31, "RPBE": 2.09}}, "agreement": "r²SCAN, r²SCAN+rVV10, PBEsol and RPBE put the static binding energy from 2.11 to 2.35 eV, a spread of 11% of r²SCAN's value.", "log₁₀ of the vacancies per host atom that would trap half of the guests": {"100 °C": {"r²SCAN": -30.8, "r²SCAN+rVV10": -32.0, "PBEsol": -31.7, "RPBE": -28.7}, "400 °C": {"r²SCAN": -17.2, "r²SCAN+rVV10": -17.9, "PBEsol": -17.7, "RPBE": -16.1}, "800 °C": {"r²SCAN": -10.9, "r²SCAN+rVV10": -11.3, "PBEsol": -11.2, "RPBE": -10.2}}, "the lone vacancy, in r²SCAN": "Its lowest form found isn't the plain one. Site with no atom of its own within 0.7 Å: Si (2.7 Å from the emptied site). An atom of Si (0.3 Å from the emptied site) stands on a site of Ti.", "in r²SCAN": {"form": "The guest lies 0.9 Å from the nearest site, which is one of Si. Site with no atom of its own within 0.7 Å: Si (0.9 Å from the guest). An atom of Si (3.7 Å from the guest) stands on a site of Ti.", "guest's nearest atoms' distances, Å": {"Ti": [2.09, 2.1, 2.1]}, "guest's Bader charge, e": -0.82, "guest's Bader volume, Å³": 11.1, "quanta of the guest's vibrations, meV": [39, 41, 44], "relaxation volume, Å³": -0.2, "strain energy of the fixed cell, eV": 0.0, "atoms around the guest (x y z from it, Å)": "Ti 0.00 -1.75 -1.15; Ti -1.53 0.88 -1.13; Ti 1.53 0.88 -1.13; C -1.54 -0.88 -2.24; C 1.54 -0.88 -2.24; C 0.00 1.78 -2.24; Si 1.35 -2.63 0.94; Si -1.35 -2.63 0.94; Si -1.60 2.59 0.90; Si 1.60 2.59 0.90; Si -3.06 0.10 0.90; Si 3.06 0.10 0.90; Ti -1.57 0.90 2.94; Ti 1.57 0.90 2.94"}}}, "run_times": ["a perfect crystal, relaxed in r²SCAN in VASP, 5 runs (2 to 12 atoms): 68 to 1,081 s each on 32 vCPUs (AMD EPYC, Intel Xeon).", "a perfect crystal, relaxed in PBEsol in VASP, 4 runs (2 to 12 atoms): 35 to 332 s each on 32 vCPUs (AMD EPYC).", "a perfect crystal, relaxed in RPBE in VASP, 4 runs (2 to 12 atoms): 33 to 594 s each on 32 vCPUs (AMD EPYC, Intel Xeon).", "a perfect crystal, relaxed in r²SCAN+rVV10 in VASP, 4 runs (2 to 12 atoms): 68 to 914 s each on 32 vCPUs (AMD EPYC).", "a reference gas, relaxed in r²SCAN in VASP, with its vibrations, 3 runs (2 atoms): 197 to 355 s each on 16 vCPUs (AMD EPYC, Intel Xeon).", "a reference gas, relaxed in PBEsol in VASP, with its vibrations, 3 runs (2 atoms): 142 to 195 s each on 16 vCPUs (AMD EPYC, Intel Xeon).", "a reference gas, relaxed in RPBE in VASP, with its vibrations, 3 runs (2 atoms): 90 to 153 s each on 16 vCPUs (AMD EPYC).", "a reference gas, relaxed in r²SCAN+rVV10 in VASP, with its vibrations, 3 runs (2 atoms): 550 to 829 s each on 16 vCPUs (AMD EPYC).", "single points in r²SCAN and r²SCAN+rVV10 in VASP, with Bader charges by critic2, and r²SCAN's levels on the fine mesh, 14 runs (191 to 193 atoms): 5,809 to 24,158 s each on 32 vCPUs (AMD EPYC, Intel Xeon).", "a PBEsol single point in VASP, on the coarse mesh, 14 runs (191 to 193 atoms): 1,620 to 2,929 s each on 16 vCPUs (AMD EPYC, Intel Xeon).", "a RPBE single point in VASP, on the coarse mesh, 14 runs (191 to 193 atoms): 2,026 to 3,714 s each on 16 vCPUs (AMD EPYC, Intel Xeon).", "a search for forms and paths with the learned potential PET-OMat-S 1.0, which only proposes structures (193 atoms): 1,444 s on 8 vCPUs (Intel Xeon).", "a search for forms and paths with the learned potential PET-MAD-S 1.6, which only proposes structures (193 atoms): 2,924 s on 8 vCPUs (Intel Xeon).", "the choice of the next runs, with any further paths from the learned potential PET-OMat-S 1.0, 9 runs: 3 to 372 s each on 4 vCPUs (AMD EPYC, Intel Xeon).", "a r²SCAN single point in VASP, to screen a proposed structure, 93 runs (191 to 193 atoms): 1,329 to 6,772 s each on 16 vCPUs (AMD EPYC, Intel Xeon).", "a r²SCAN relaxation in VASP, with the guest's force constants, 7 runs (192 to 193 atoms): 4,475 to 7,791 s each on 32 vCPUs (AMD EPYC, Intel Xeon).", "a r²SCAN search for a saddle in VASP, with the guest's force constants and a descent to its ends, 10 runs (193 atoms): 4,841 to 27,488 s each on 32 vCPUs (AMD EPYC, Intel Xeon).", "a r²SCAN search for a saddle in VASP, from an elastic band, with the guest's force constants and a descent to its ends, 2 runs (193 atoms): 16,348 to 40,741 s each on 32 vCPUs (AMD EPYC, Intel Xeon).", "the choice of the next runs, with any further paths from the learned potential PET-OMat-S 1.0, 3 runs: 4 to 177 s each on 16 vCPUs (Intel Xeon 6975P-C).", "PBEsol single points in VASP, with and without spin, 5 runs (192 to 193 atoms): 3,804 to 7,148 s each on 16 vCPUs (AMD EPYC, Intel Xeon).", "a search for single sites' forms with the learned potential PET-MAD-S 1.6, which only proposes structures, 3 runs (191 atoms): 873 to 1,981 s each on 4 vCPUs (AMD EPYC).", "a search for single sites' forms with the learned potential PET-OMat-S 1.0, which only proposes structures, 7 runs (191 atoms): 42 to 1,196 s each on 4 vCPUs (AMD EPYC).", "a r²SCAN relaxation in VASP, 4 runs (191 atoms): 2,355 to 4,247 s each on 32 vCPUs (AMD EPYC, Intel Xeon).", "a search for the guest's forms at a vacancy with the learned potential PET-OMat-S 1.0, which only proposes structures, 6 runs (192 atoms): 160 to 521 s each on 8 vCPUs (AMD EPYC, Intel Xeon).", "a search for the guest's forms at a vacancy with the learned potential PET-MAD-S 1.6, which only proposes structures, 3 runs (192 atoms): 215 to 584 s each on 8 vCPUs (AMD EPYC, Intel Xeon)."]}